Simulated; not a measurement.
{"material": "Cmcm Sr₂Ta₂O₇(010) on F-43m InP(100)", "family": "junctions of semiconductors and insulators", "design": {"substrate": "InP", "film": "Sr2Ta2O7", "fit": 1}, "method": "One abrupt interface between two stoichiometric slabs in vacuum, at 0 K, with the film strained to the substrate. Indices are on the axes of each space group's standard setting. Each crystal was relaxed beforehand in r²SCAN+rVV10 in VASP. The learned potential PET-MAD ranked its faces and endings, and with D3 chose the arrangement, and but for magnetic metals and some other magnets set the film's thinning and inner displacements and each slab's far face, which DFT holds as they are. r²SCAN+rVV10 in our DFT code (PAW, 480 eV, dipole correction) relaxed up to 6 Å on each side of the interface, and the same atoms of each slab alone, for up to three pairs of endings. The values are those of the pair with the highest work of separation less the cost of its two cuts, which is the potential's less what the bare slabs gain in DFT. Band edges are those of the unstrained bulk crystals in HSE06, plus any spin–orbit shift from r²SCAN in VASP, lined up by the atoms' potentials in each slab's middle, and followed to the interface along any field there.", "check_against_measurements": {"summary": "The valence offsets were compared with published measurements on 103 pairs, whatever face was measured, and the conduction offsets on 40, many of them derived from measured gaps. They were 0.91 and 0.93 eV off (root mean square). Half of the valence offsets were within 0.38 eV, but 19 missed by over 1 eV, and the worst by 3.9 eV. Sorted afterwards, those with a face that is said to be made neutral by a partly filled plane, or with a warning of a field, did no better than predicting no change, and those with a gap of over 6 eV were about 1.2 eV off. The work and the dipole are unchecked. About a fifth of the library was added after this comparison: most of its magnets, ordered alloys and semimetals, every crystal of over 24 atoms, and those with Pr, Nd or a noble gas.", "properties": {"valence offset": {"bar": "missed, with a mean error in a change of 0.92 eV, against a bar of 0.35 and 1.76 for predicting no change", "least_change_taken_as_resolved": "0.95 eV"}, "conduction offset": {"bar": "missed, with a mean error in a change of 0.70 eV, against a bar of 0.35 and 1.42 for predicting no change", "least_change_taken_as_resolved": "0.95 eV"}}}, "known_limit": "Our DFT code often warns that a k-mesh, which is shifted off Γ, lacks the crystal's symmetry. For 107 bulk crystals with that warning, the HSE06 gaps were within 0.1 eV of VASP's. Its effect on the slabs is untested.", "warnings": ["Nothing tests how far the two crystals would react in time, or whether this interface could be grown. Other faces, endings or oxygen contents can give very different values."], "caution": "Some of these results are doubtful; see the notes after them.", "substrate": {"formula": "InP", "space_group": "F-43m", "lattice_lengths_A": [5.886, 5.886, 5.886], "face": "(100)", "cells_in_the_ending": 2, "outer_planes_before_relaxing": "In, P₂ at 1.5 Å, In₂ at 2.9 Å", "on_the_relaxed_bare_face": "each element's outermost atom lies at a depth of 0.0 Å for In and 0.3 Å for P", "hse06_gap_eV": 1.38, "r2scan_rvv10_gap_without_spin_orbit_coupling_eV": 1.06, "spin_orbit_coupling_included": true, "bare_ionisation_energy_eV": 5.14, "bare_electron_affinity_eV": 3.76}, "film": {"formula": "Sr2Ta2O7", "space_group": "Cmcm", "lattice_lengths_A": [3.955, 27.185, 5.689], "face": "(010)", "cells_in_the_ending": 1, "outer_planes_before_relaxing": "SrO₂, TaO at 1.6 Å", "on_the_relaxed_bare_face": "each element's outermost atom lies at a depth of 0.0 Å for O, 0.6 Å for Sr and 1.2 Å for Ta", "note": "The lattice lengths are the unstrained crystal's, and the bare levels the strained film's.", "hse06_gap_eV": 4.36, "r2scan_rvv10_gap_without_spin_orbit_coupling_eV": 3.43, "spin_orbit_coupling_included": true, "bare_ionisation_energy_eV": 7.65, "bare_electron_affinity_eV": 3.29}, "fit": "3 cells of Sr₂Ta₂O₇(010) on 4 of InP(100), with [001] along [001], in 69.3 Å² and 196 atoms; the film is strained by +3.5% and −0.8% in the plane and −0.8% along its normal", "values": {"valence_offset_eV": -2.85, "conduction_offset_eV": 0.13, "work_of_separation_J_per_m2": 0.73, "shortest_distance_across_A": 2.26, "interface_dipole_eV": -0.34, "alignment": "between types I and II, as the two conduction edges are nearly level"}, "standard_errors": {}, "definitions": {"valence_offset_eV": "The film's valence edge less the substrate's.", "conduction_offset_eV": "The film's conduction edge less the substrate's.", "work_of_separation_J_per_m2": "The energy to part the interface into two relaxed slabs, with the film still strained.", "shortest_distance_across_A": "The shortest distance between an atom of the substrate and one of the film.", "interface_dipole_eV": "How far joining raises the film's levels against the substrate's, from where a common vacuum level puts them."}, "search": ["the learned potential PET-MAD, with D3's dispersion, relaxed 32 placings of 2 pairs of endings, and has a work of separation of 0.75 J/m² for this one", "InP(100) is made neutral by a partly filled outer plane, and ends, before relaxing and in 2 cells of its face, in In, P₂ at 1.5 Å, In₂ at 2.9 Å", "Sr₂Ta₂O₇ ends, before relaxing and in one cell of its face, in SrO₂, TaO at 1.6 Å"], "other_endings": ["in the same DFT with InP ending in P, In₂ at 1.5 Å, P₂ at 2.9 Å, which ranks 0.89 J/m² behind: valence offset −3.16 eV, conduction offset −0.18 eV, dipole −1.15 eV and work of separation 0.18 J/m², with a bare ionisation energy of 5.64 eV for InP and O–P nearest across (its joined cell's furthest atom, of Sr, moved 0.99 Å; less sure, for states deep in a bare slab's gap and a rearranged bare slab)"], "bonding": "shortest distance across 2.26 Å (O–In, the film's atom first); contacts within 1.17 times their covalent radii and 0.7 Å of both atoms' shortest: O–In 2.9 per nm² at 2.26 Å, Sr–P 5.8 per nm² at 3.13–3.14 Å", "structure": {"cell_A": [[4.162, 4.162, 0.0], [-8.324, 8.324, 0.0], [0.0, 0.0, 61.44]], "symbols": "In P P In In P P In In P P In In P P In In P P In In P P In In P P In In P P In In P P In In P P In In P P In In P P In In P P In In P P In In P P In In P P In Sr O O Ta O O O Ta Sr O O O O Sr Ta O O O Ta O O Sr Sr O O Ta O O O Ta Sr O O O O Sr Ta O O O Ta O O Sr Sr O O Ta O O O Ta Sr O O O O Sr Ta O O O Ta O O Sr Sr O O Ta O O O Ta Sr O O O O Sr Ta O O O Ta O O Sr Sr O O Ta O O O Ta Sr O O O O Sr Ta O O O Ta O O Sr Sr O O Ta O O O Ta Sr O O O O Sr Ta O O O Ta O O Sr", "substrate_atoms": 64, "positions_from_the_learned_potential_A": [[-0.0, 0.0, 6.57], [0.0, 5.95, 6.77], [0.0, 2.39, 6.77], [-6.24, 10.4, 8.33], [2.08, 6.24, 8.33], [-2.09, 4.16, 9.81], [2.09, 4.16, 9.81], [-0.0, 0.0, 11.28], [0.0, 4.16, 11.28], [-0.0, 6.24, 12.75], [0.0, 2.08, 12.75], [2.08, 2.08, 14.22], [-2.08, 2.08, 14.22], [-2.08, 4.16, 15.69], [2.08, 4.16, 15.69], [-0.0, 0.0, 17.16], [0.0, 4.16, 17.16], [-0.0, 6.24, 18.64], [0.0, 2.08, 18.64], [2.08, 2.08, 20.11], [-2.08, 2.08, 20.11], [-2.08, 4.16, 21.58], [2.08, 4.16, 21.58], [-0.0, 0.0, 23.05], [0.0, 4.16, 23.05], [0.04, 6.24, 24.47], [0.05, 2.09, 24.54], [2.08, 2.08, 26.14], [-2.05, 2.1, 25.97], [-2.39, 4.23, 27.41], [2.25, 4.25, 27.57], [-0.11, 4.54, 28.22], [-4.16, 4.17, 6.57], [-4.16, 10.11, 6.77], [-4.16, 6.55, 6.77], [-2.08, 6.24, 8.33], [-2.08, 10.4, 8.33], [-6.25, 8.32, 9.81], [-2.07, 8.32, 9.81], [-4.16, 4.16, 11.28], [-4.16, 8.32, 11.28], [-4.16, 10.41, 12.75], [-4.16, 6.24, 12.75], [-2.08, 6.24, 14.22], [-2.08, 10.41, 14.22], [-6.24, 8.32, 15.69], [-2.08, 8.32, 15.69], [-4.16, 4.16, 17.16], [-4.16, 8.32, 17.16], [-4.16, 10.41, 18.64], [-4.16, 6.24, 18.64], [-2.08, 6.24, 20.11], [-2.08, 10.41, 20.11], [-6.24, 8.32, 21.58], [-2.08, 8.32, 21.58], [-4.16, 4.16, 23.05], [-4.16, 8.32, 23.05], [-4.21, 10.4, 24.55], [-4.2, 6.25, 24.47], [-2.08, 6.24, 25.85], [-2.11, 10.38, 25.98], [-6.41, 8.24, 27.57], [-1.77, 8.26, 27.41], [-4.05, 7.95, 28.21], [-3.47, 7.64, 54.35], [-5.9, 7.99, 54.87], [-3.82, 10.07, 54.86], [-6.93, 6.95, 53.78], [-5.54, 5.57, 53.38], [-5.88, 8.0, 52.07], [-3.81, 10.08, 52.06], [-4.85, 9.03, 50.85], [-5.54, 5.57, 50.8], [-3.47, 7.64, 50.62], [-5.9, 7.99, 49.36], [-3.81, 10.07, 49.36], [0.0, 0.02, 48.1], [2.08, 2.1, 47.95], [-6.93, 6.95, 47.86], [-5.88, 8.02, 46.67], [-3.82, 10.05, 46.67], [2.09, 2.1, 45.36], [-4.85, 9.03, 45.05], [-5.82, 8.05, 43.78], [-3.89, 10.01, 43.78], [0.0, 0.01, 43.63], [-4.85, 9.03, 41.61], [-4.58, 6.54, 41.45], [-2.35, 8.75, 41.45], [-5.55, 5.57, 40.19], [-6.93, 6.95, 39.87], [-7.29, 9.35, 38.57], [3.14, 3.16, 38.57], [-3.47, 7.64, 37.38], [-6.94, 6.95, 37.29], [-4.85, 9.03, 37.14], [-4.51, 6.6, 35.88], [-2.42, 8.68, 35.88], [-6.89, 6.99, 34.59], [-4.89, 9.03, 34.48], [-5.55, 5.56, 34.38], [-4.53, 6.5, 33.09], [-2.56, 8.62, 33.27], [-5.04, 8.82, 31.84], [-3.41, 7.71, 31.57], [0.91, 1.25, 30.44], [-5.06, 11.28, 30.44], [-6.79, 7.19, 30.52], [2.08, 2.09, 54.35], [-0.35, 2.44, 54.87], [1.73, 4.52, 54.86], [-1.39, 1.4, 53.78], [0.01, 0.02, 53.38], [-0.34, 2.45, 52.07], [1.74, 4.53, 52.06], [0.7, 3.49, 50.85], [0.01, 0.02, 50.8], [2.08, 2.09, 50.62], [-0.35, 2.44, 49.36], [1.74, 4.52, 49.36], [-2.77, 2.79, 48.1], [-0.69, 4.87, 47.95], [-1.38, 1.4, 47.86], [-0.33, 2.47, 46.67], [1.73, 4.5, 46.67], [-0.69, 4.87, 45.36], [0.69, 3.48, 45.05], [-0.27, 2.5, 43.78], [1.66, 4.46, 43.78], [-2.77, 2.79, 43.63], [0.7, 3.48, 41.61], [0.97, 0.99, 41.45], [-5.12, 11.52, 41.45], [0.0, 0.02, 40.19], [-1.38, 1.4, 39.87], [-1.74, 3.8, 38.57], [0.36, 5.94, 38.57], [2.08, 2.1, 37.38], [-1.39, 1.4, 37.29], [0.7, 3.48, 37.14], [1.04, 1.05, 35.88], [3.13, 3.13, 35.88], [2.73, 5.53, 34.59], [0.73, 3.51, 34.48], [0.0, 0.02, 34.39], [1.01, 1.14, 33.22], [-5.16, 11.37, 33.22], [0.89, 3.7, 31.84], [2.09, 2.1, 31.55], [-1.73, 3.66, 30.56], [0.09, 5.74, 30.08], [2.64, 5.34, 30.5], [-0.7, 4.87, 54.35], [-3.12, 5.21, 54.87], [-1.04, 7.29, 54.86], [-4.16, 4.17, 53.78], [-2.77, 2.79, 53.38], [-3.11, 5.23, 52.07], [-1.04, 7.3, 52.06], [-2.07, 6.26, 50.85], [-2.77, 2.8, 50.8], [-0.69, 4.87, 50.62], [-3.12, 5.22, 49.36], [-1.03, 7.3, 49.36], [-5.54, 5.56, 48.1], [-3.47, 7.65, 47.95], [-4.16, 4.18, 47.86], [-3.11, 5.24, 46.67], [-1.05, 7.27, 46.67], [-3.46, 7.65, 45.36], [-2.08, 6.26, 45.05], [-3.04, 5.28, 43.78], [-1.11, 7.24, 43.78], [-5.55, 5.56, 43.63], [-2.08, 6.26, 41.61], [-1.81, 3.77, 41.45], [0.42, 5.97, 41.45], [-2.77, 2.79, 40.19], [-4.16, 4.18, 39.87], [-4.51, 6.58, 38.57], [-2.41, 8.71, 38.57], [-0.69, 4.87, 37.38], [-4.16, 4.18, 37.29], [-2.08, 6.26, 37.14], [-1.73, 3.83, 35.88], [0.35, 5.91, 35.88], [-4.16, 4.17, 34.62], [-2.07, 6.27, 34.48], [-2.76, 2.8, 34.38], [-1.59, 3.9, 33.27], [0.38, 6.02, 33.09], [-2.07, 6.26, 31.85], [-0.74, 4.82, 31.57], [-4.24, 6.78, 30.08], [-2.42, 8.87, 30.56], [-4.16, 4.18, 30.01]], "relaxed_positions_A": [[-0.0, 0.0, 6.57], [0.0, 5.95, 6.77], [0.0, 2.39, 6.77], [-6.24, 10.4, 8.33], [2.08, 6.24, 8.33], [-2.09, 4.16, 9.81], [2.09, 4.16, 9.81], [0.0, 0.0, 11.28], [0.0, 4.16, 11.28], [0.0, 6.24, 12.75], [0.0, 2.08, 12.75], [2.08, 2.08, 14.22], [-2.08, 2.08, 14.22], [-2.08, 4.16, 15.69], [2.08, 4.16, 15.69], [0.0, 0.0, 17.16], [0.0, 4.16, 17.16], [0.0, 6.24, 18.64], [0.0, 2.08, 18.64], [2.08, 2.08, 20.11], [-2.08, 2.08, 20.11], [-2.08, 4.16, 21.58], [2.08, 4.16, 21.58], [0.0, 0.0, 23.05], [0.0, 4.16, 23.05], [0.04, 6.24, 24.48], [0.04, 2.09, 24.55], [2.08, 2.08, 26.13], [-2.06, 2.1, 26.0], [-2.4, 4.23, 27.44], [2.26, 4.24, 27.59], [-0.1, 4.52, 28.21], [-4.16, 4.17, 6.57], [-4.16, 10.11, 6.77], [-4.16, 6.55, 6.77], [-2.08, 6.24, 8.33], [-2.08, 10.4, 8.33], [-6.25, 8.32, 9.81], [-2.07, 8.32, 9.81], [-4.16, 4.16, 11.28], [-4.16, 8.32, 11.28], [-4.16, 10.41, 12.75], [-4.16, 6.24, 12.75], [-2.08, 6.24, 14.22], [-2.08, 10.41, 14.22], [-6.24, 8.32, 15.69], [-2.08, 8.32, 15.69], [-4.16, 4.16, 17.16], [-4.16, 8.32, 17.16], [-4.16, 10.41, 18.64], [-4.16, 6.24, 18.64], [-2.08, 6.24, 20.11], [-2.08, 10.41, 20.11], [-6.24, 8.32, 21.58], [-2.08, 8.32, 21.58], [-4.16, 4.16, 23.05], [-4.16, 8.32, 23.05], [-4.2, 10.4, 24.55], [-4.2, 6.25, 24.48], [-2.08, 6.24, 25.86], [-2.1, 10.39, 26.0], [-6.42, 8.25, 27.59], [-1.76, 8.26, 27.44], [-4.06, 7.98, 28.2], [-3.47, 7.64, 54.38], [-5.9, 7.99, 54.9], [-3.82, 10.07, 54.89], [-6.93, 6.95, 53.81], [-5.54, 5.57, 53.41], [-5.88, 8.0, 52.1], [-3.81, 10.08, 52.09], [-4.85, 9.03, 50.88], [-5.54, 5.57, 50.83], [-3.47, 7.64, 50.65], [-5.9, 7.99, 49.39], [-3.81, 10.07, 49.39], [0.0, 0.02, 48.12], [2.08, 2.1, 47.97], [-6.93, 6.95, 47.88], [-5.88, 8.02, 46.69], [-3.82, 10.05, 46.69], [2.09, 2.1, 45.39], [-4.86, 9.03, 45.08], [-5.82, 8.05, 43.81], [-3.89, 10.01, 43.81], [0.0, 0.01, 43.65], [-4.85, 9.03, 41.63], [-4.58, 6.54, 41.48], [-2.35, 8.75, 41.48], [-5.55, 5.57, 40.21], [-6.93, 6.95, 39.9], [-7.29, 9.35, 38.6], [3.14, 3.16, 38.59], [-3.47, 7.64, 37.4], [-6.94, 6.95, 37.32], [-4.85, 9.03, 37.16], [-4.51, 6.6, 35.9], [-2.42, 8.68, 35.9], [-6.88, 6.99, 34.63], [-4.89, 9.02, 34.49], [-5.55, 5.55, 34.4], [-4.52, 6.51, 33.13], [-2.55, 8.63, 33.29], [-5.04, 8.82, 31.87], [-3.42, 7.69, 31.58], [0.91, 1.25, 30.46], [-5.06, 11.27, 30.46], [-6.8, 7.18, 30.51], [2.07, 2.09, 54.38], [-0.35, 2.44, 54.9], [1.73, 4.52, 54.89], [-1.39, 1.4, 53.81], [0.01, 0.02, 53.41], [-0.34, 2.45, 52.1], [1.74, 4.53, 52.09], [0.7, 3.49, 50.88], [0.01, 0.02, 50.83], [2.08, 2.09, 50.65], [-0.35, 2.44, 49.39], [1.74, 4.52, 49.39], [-2.77, 2.79, 48.12], [-0.69, 4.87, 47.97], [-1.39, 1.4, 47.88], [-0.33, 2.47, 46.69], [1.73, 4.5, 46.69], [-0.69, 4.87, 45.39], [0.69, 3.48, 45.08], [-0.27, 2.5, 43.81], [1.66, 4.46, 43.81], [-2.77, 2.79, 43.65], [0.7, 3.48, 41.63], [0.97, 0.99, 41.48], [-5.12, 11.52, 41.48], [0.0, 0.02, 40.21], [-1.38, 1.4, 39.9], [-1.74, 3.8, 38.6], [0.36, 5.94, 38.59], [2.08, 2.1, 37.4], [-1.39, 1.4, 37.32], [0.7, 3.48, 37.16], [1.04, 1.05, 35.9], [3.13, 3.13, 35.9], [2.73, 5.52, 34.63], [0.74, 3.51, 34.49], [0.0, 0.02, 34.41], [1.01, 1.15, 33.24], [-5.16, 11.37, 33.24], [0.88, 3.7, 31.87], [2.09, 2.1, 31.57], [-1.72, 3.66, 30.58], [0.09, 5.73, 30.1], [2.64, 5.34, 30.49], [-0.7, 4.87, 54.38], [-3.12, 5.21, 54.9], [-1.04, 7.29, 54.89], [-4.16, 4.18, 53.81], [-2.77, 2.79, 53.41], [-3.11, 5.23, 52.1], [-1.04, 7.3, 52.09], [-2.07, 6.26, 50.88], [-2.77, 2.8, 50.83], [-0.69, 4.87, 50.65], [-3.12, 5.22, 49.39], [-1.03, 7.3, 49.39], [-5.55, 5.56, 48.12], [-3.47, 7.65, 47.97], [-4.16, 4.18, 47.88], [-3.11, 5.24, 46.69], [-1.05, 7.27, 46.69], [-3.46, 7.65, 45.39], [-2.08, 6.26, 45.08], [-3.04, 5.28, 43.81], [-1.11, 7.24, 43.81], [-5.55, 5.56, 43.65], [-2.08, 6.26, 41.63], [-1.81, 3.77, 41.48], [0.42, 5.97, 41.48], [-2.77, 2.79, 40.21], [-4.16, 4.18, 39.9], [-4.51, 6.58, 38.6], [-2.41, 8.71, 38.59], [-0.69, 4.87, 37.4], [-4.16, 4.18, 37.32], [-2.08, 6.26, 37.16], [-1.73, 3.83, 35.9], [0.35, 5.91, 35.9], [-4.16, 4.17, 34.65], [-2.07, 6.26, 34.49], [-2.76, 2.8, 34.39], [-1.6, 3.89, 33.29], [0.37, 6.01, 33.12], [-2.07, 6.26, 31.87], [-0.73, 4.83, 31.58], [-4.25, 6.78, 30.1], [-2.43, 8.86, 30.58], [-4.16, 4.17, 30.03]], "largest_force_eV_per_A": 0.049}, "notes_on_the_results": {"warnings": ["InP's bare levels, and so the dipole, are those of its partly filled plane, and may be far from a real surface's. So may the line-up, where the crystals hardly bond."]}, "run_times": ["structure search with the learned potential PET-MAD and D3 (196 atoms): 593 s on 16 vCPUs (AMD EPYC).", "r²SCAN+rVV10 potentials and edges of a bulk crystal in our DFT code, 2 runs (2 to 22 atoms): 7 to 13 s each on 16 vCPUs (AMD EPYC, Intel Xeon).", "HSE06 band edges of a bulk crystal in our DFT code (2 atoms): 19 s on 16 vCPUs (Intel Xeon).", "HSE06 band edges of a bulk crystal in our DFT code (22 atoms): 16 s on 60 vCPUs (Intel Xeon).", "r²SCAN+rVV10 relaxation of a slab in our DFT code, 5 runs (64 to 196 atoms): 49 to 938 s each on 16 vCPUs (AMD EPYC).", "r²SCAN+rVV10 single point of a slab in our DFT code, 5 runs (64 to 196 atoms): 27 to 322 s each on 16 vCPUs (AMD EPYC, Intel Xeon)."]}